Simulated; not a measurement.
{"formula": "Cs2AgLuF6", "space_group": "Fm-3m", "property": "orbital make-up of the electronic states", "method": {"name": "r²SCAN, with Löwdin's projections of the states", "program": "our DFT code", "known_error": "In our tests on 61 crystals, our DFT code and VASP agreed within 0.05 eV on a centre and 1 point on a share nine times in ten, but another choice of orbitals often changes a share by 10 to 60% of itself, and typically moves a centre by 0.1 eV, or by 0.3 for an early metal's d and 0.7 for a metal's p."}, "notes": ["Our DFT code projects the states on free atoms' orbitals, made orthogonal by Löwdin's method, and our own script averages over energy, so counts and shares are approximate.", "A shell's centre is the mean energy of the middle 80% of its filled states, over all its element's atoms, and its marks are the means around their 10% and 90% points. Its count includes its share of the bonds, so a formally empty shell has one too.", "What a shell has below the lowest energy that is counted, as in the 2s bands of N, O and F, is left out, so its count can be short.", "Energies are from the valence-band top, and states are counted down to −12 eV, or −17 for Cs 5p. A shell may have gaps between its marks, so its centre is a mean and needn't be a level. Weight in a distant band can pull a mark far out, and the centre too.", "The shares of the highest filled and the lowest empty state are means over any states that are degenerate with them. Those within 0.3 eV can differ, since a flatter band nearby can outweigh that state.", "The empty d shell of Cs isn't projected on, so the other atoms' shares take in part of that weight.", "The d shell of Lu is wide enough to take in part of the neighbours' states, so its weight in the filled states can be too high.", "r²SCAN puts Lu's filled 4f levels too high, so their centre is too shallow.", "These states are calculated without spin–orbit coupling, which would split Cs 5p and Lu 4f.", "The remaining notes are on the crystal's structure and ground state.", "r²SCAN puts Cu's and Ag's filled d levels too high, so such a compound's gap is typically 1 to 2 eV too narrow, and can close."], "caution": "Some of these results are doubtful; see the notes after them.", "values": {"filled_shells": {"Cs 5p": {"electrons_per_atom": 5.9, "centre_eV": -6.95, "lower_mark_eV": -7.2, "upper_mark_eV": -5.9}, "Ag 4d": {"electrons_per_atom": 10.0, "centre_eV": -0.69, "lower_mark_eV": -2.4, "upper_mark_eV": -0.1}, "Lu 5d": {"electrons_per_atom": 1.1, "centre_eV": -4.24, "lower_mark_eV": -6.5, "upper_mark_eV": -3.4}, "Lu 4f": {"electrons_per_atom": 14.0, "centre_eV": -1.93, "lower_mark_eV": -2.8, "upper_mark_eV": -1.7}, "F 2p": {"electrons_per_atom": 5.7, "centre_eV": -3.56, "lower_mark_eV": -4.6, "upper_mark_eV": -2.6}}, "shares_within_0.3_eV_of_the_valence_band_top_percent": {"Ag 4d": 81, "F 2p": 15, "Lu 4f": 1, "Lu 5d": 1, "the rest": 2}, "shares_within_0.3_eV_of_the_conduction_band_bottom_percent": {"F 2p": 3, "the rest": 97}, "shares_of_the_highest_filled_state_percent": {"Ag 4d": 76, "F 2p": 20, "Lu 4f": 2, "the rest": 1}, "shares_of_the_lowest_empty_state_percent": {"F 2p": 2, "the rest": 98}}, "structure": {"cell": {"a": 9.154}, "sites": [["Cs", "8c", 0.25, 0.25, 0.25], ["Ag", "4a", 0, 0, 0], ["Lu", "4b", 0.5, 0.5, 0.5], ["F", "24e", 0.2676, 0, 0]], "relaxed_in": "r²SCAN", "starting_structure": "a guess, made by putting other elements into another crystal's structure, and relaxing or resizing it with learned potentials"}, "ground_state": {"method": "r²SCAN", "program": "our DFT code", "energy_above_hull_meV_per_atom": 0, "magnetic_order": "none"}, "notes_on_the_results": {"notes": ["The highest energy at which Cs 5p holds most of the states is −6.61 eV, and the next band begins 1.60 eV above that.", "The rest of the states lies in shells that aren't named, such as most elements' outer s, or in no orbital, as between the atoms. At the conduction-band bottom it is so large that the named shells are a poor description. Most metals' empty p shells aren't projected on, so their neighbours' counts and shares take in part of that weight."]}, "run_times": {"this_property": ["Our DFT code, r²SCAN single point with density of states (10 atoms, 5×5×5 k-mesh, 11×11×11 k-mesh for the density of states): 6 s on 16 vCPUs (AMD EPYC)."]}}